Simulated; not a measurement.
{"subject": "Diffusion of Cl along the coincidence interface of Cu(111) with Si-terminated 3C-SiC(111)", "series": ["Solutes and the host's own atoms diffusing along the coincidence interface of Cu(111) with Si-terminated 3C-SiC(111), in which the moving element changes", "Diffusion of Cl along interfaces of Cu (fcc), in which the liner or cap changes"], "method": "Plane-wave PAW r²SCAN, at a cutoff of 450 eV, with no spin–orbit coupling, zero-point energy, tunnelling or entropy. The periodic cell has 163 sites and one defect, 9.1 Å from its images. Its size is fixed, as are the atoms at its second interface, 14.4 Å away through the Cu and 10.3 Å on the other side. The perfect crystal's cell has 108 sites, and meshes that are about as dense. A learned potential proposed the defect's forms and the hops between them, some of several atoms at once, from 4.5 Å into the Cu, where heights are negative, to 1.0 Å beyond the interface. The guest wasn't tried on the sites of the SiC or inside that, where it may lie lower. An optimiser of ours then relaxed on r²SCAN's forces the forms that might be lowest, and the forms and saddles of the lowest routes, aiming at 0.03 eV/Å, on 6 k-points and with a Gaussian smearing of 0.25 eV. Those runs had no spin. It passed by those of the host's hops that the potential, corrected by the case's DFT results, put about 0.3 eV or more under their route's top. Hops in which atoms pass from site to site in a ring round the cell were left out. Each relaxed hop was traced from end to end, in steps that move no atom by more than about 1 Å, so a short one may have no points but its ends and its top. No frequencies were calculated. Each energy is a single point on 34 k-points, with a search for lower electronic states, extrapolated from a smearing of 0.15 eV. There the program solves a few k-points and interpolates to the rest, and the search's trials take a coarser mesh. The other methods are such single points on r²SCAN's deciding structures, on 34 k-points, scaled to their own volume of Cu: PBEsol (390 eV, lengths × 0.9964) and RPBE (390 eV, lengths × 1.0269). Lengths, charges and moments are r²SCAN's. A route is a chain of hops that carries Cl on without end, at least partly along the named direction, and its migration barrier is its highest point over that defect's lowest form. A guest and its vacancy or extra atom travel together, within about half the cell's width, so routes on which they part are left out. Each activation energy counts from the lowest state in its own cell, so where the interface binds the mover it can have a higher one than the crystal and still carry more. An activation energy adds the cost of forming that defect from the lowest state of Cl in the same cell, with the host's atoms taken from or given to the perfect crystal.", "known_errors": "In random cases without a gap, a second search, twice as hard and on another potential, changed the easiest direction's value by 0.03 eV on average (2% of the mean value), and by over 0.1 eV in 4 of 32, and the other direction's by 0.02 eV on average (1% of the mean value), and by over 0.1 eV in 3 of 32. In tests, mostly of metals' grain boundaries, a new search in a cell of about twice the area changed the easiest direction's value by 0.15 eV on average (8% of the mean value), and by over 0.1 eV in 7 of 12, and the other direction's by 0.13 eV on average (6% of the mean value), and by over 0.1 eV in 3 of 11. One ordered boundary or interface at 0 K isn't a real one, which is more disordered and has many routes.", "lab_check": "This sort missed its lab check, of activation energies along wires' interfaces. Differences between liners or caps were off by 0.39 eV, or 128% of their measured size. Real liners and caps are often amorphous, and ours are crystals.", "clean_interface": {"method": "r²SCAN", "surface_cells_of_wire_and_partner": [13, 9], "angle_between_their_shortest_lattice_vectors_deg": 13.9, "wire_strain_percent": 0, "partner_principal_strains_percent": [-1.4, -1.4], "wire_thickness_A": 14.4, "partner_thickness_A": 10.3, "wire_atoms_in_a_full_layer": 13, "wire_atoms_added_at_the_interface": 0, "wires_outer_layers": [{"atoms": 13, "spacing_from_the_partners_first_layer_A": 2.2}], "pairs_across_the_interface": {"Cu-C": {"shortest_A": 2.81}, "Cu-Si": {"shortest_A": 2.33, "within_2.92_A": {"pairs_per_nm2": 26.4, "mean_A": 2.55}}}, "work_of_separation_J_m2": 3.3, "work_of_parting_one_layer_within_the_wire_J_m2": 2.95, "found_by": "learned potentials' searches over translations and the number of the wire's atoms, with the lowest forms relaxed in r²SCAN. The orientation and termination were chosen, and the interface was kept sharp."}, "doubts": ["Some of these results are doubtful; see the notes after them."], "in_the_perfect_crystal": [{"defect": "Cl on a site", "searched": {"PET-MAD": {"starts": 5, "forms": 1}, "r²SCAN": {"forms": 1}}, "forms": [{"form": "A", "Cl": {"neighbours_A": {"Cu": [2.6, 2.6, 2.6, 2.61, 2.61, 2.61, 2.61, 2.62, 2.62, 2.62, 2.62, 2.62]}, "next_atom_beyond_those_A": 3.58, "Voronoi_volume_A3": 12.6, "from_the_nearest_Cu_site_A": 0.01, "Bader_charge_e": -0.61}, "over_the_lowest_form_eV": {"r²SCAN": 0.0}}], "lowest_form_over_the_lowest_state_of_Cl_here_eV": {"r²SCAN": 0.0, "PBEsol": 0.0, "RPBE": 0.0}}, {"defect": "Cl in place of Cu, with one Cu vacancy", "searched": {"PET-MAD": {"starts": 20, "forms": 5, "paths": 17}, "r²SCAN": {"forms": 2, "paths": 1, "further_tops_looked_at": 3}}, "forms": [{"form": "A", "Cl": {"neighbours_A": {"Cu": [2.33, 2.33, 2.33, 2.33]}, "next_atom_beyond_those_A": 2.82, "Voronoi_volume_A3": 15.1, "from_the_nearest_Cu_site_A": 1.17, "Bader_charge_e": -0.59}, "emptiest_Cu_site_before_it_was_emptied": {"neighbours_A": {"Cu": [2.53, 2.53, 2.53, 2.53, 2.53, 2.53, 2.53, 2.53, 2.53, 2.53, 2.53, 2.53]}, "next_atom_beyond_those_A": 3.58, "Voronoi_volume_A3": 11.4}, "nearest_atom_to_that_site_now_A": 1.36, "Cl_to_that_A": 1.36, "over_the_lowest_form_eV": {"r²SCAN": 0.0}}, {"form": "B", "Cl": {"neighbours_A": {"Cu": [2.58, 2.58, 2.59, 2.59, 2.6, 2.6, 2.61, 2.62, 2.63, 2.63, 2.67, 2.68]}, "next_atom_beyond_those_A": 3.56, "Voronoi_volume_A3": 12.6, "from_the_nearest_Cu_site_A": 0.04, "Bader_charge_e": -0.61}, "emptiest_Cu_site_before_it_was_emptied": {"neighbours_A": {"Cu": [2.53, 2.53, 2.53, 2.53, 2.53, 2.53, 2.53, 2.53, 2.53, 2.53, 2.53, 2.53]}, "next_atom_beyond_those_A": 3.58, "Voronoi_volume_A3": 11.4}, "nearest_atom_to_that_site_now_A": 2.43, "Cl_to_that_A": 4.42, "over_the_lowest_form_eV": {"r²SCAN": 0.86}}], "lowest_form_over_the_lowest_state_of_Cl_here_eV": {"r²SCAN": 0.28, "PBEsol": 0.47, "RPBE": 0.24}, "main_hops": [{"hop": 1, "between_forms": ["A", "B"], "atoms_that_move_A": [["Cu", 2.44], ["Cl", 1.21]], "Cl_at_the_top": {"neighbours_A": {"Cu": [2.37, 2.4, 2.42, 2.52, 2.59, 2.71, 2.75, 2.82, 2.86, 2.86, 2.94]}, "next_atom_beyond_those_A": 3.04, "Voronoi_volume_A3": 13.3, "Bader_charge_e": -0.6}, "top_over_its_two_ends_eV": {"r²SCAN": [1.16, 0.3]}, "top_over_the_lowest_form_eV": {"r²SCAN": 1.16}}], "lowest_route_in_any_direction": {"hops_in_a_repeat": 7, "repeat_A": 2.53, "highest_hop": 1, "migration_barrier_eV": {"r²SCAN": 1.16, "PBEsol": 1.12, "RPBE": 1.01}}}, {"defect": "Cl as an interstitial, or on a site beside an interstitial Cu atom", "not_calculated": "The learned potential put this defect's forms, and any routes that it found, over 1 eV above another's."}], "at_the_interface": [{"defect": "Cl on a site", "searched": {"PET-MAD": {"starts": 26, "forms": 10}, "r²SCAN": {"forms": 3}}, "forms": [{"form": "A", "Cl": {"height_A": -0.78, "neighbours_A": {"Si": [2.16]}, "next_atom_beyond_those_A": 2.63, "Voronoi_volume_A3": 14.3, "from_the_nearest_Cu_site_A": 0.45, "Bader_charge_e": -0.78}, "over_the_lowest_form_eV": {"r²SCAN": 0.0}}], "lowest_form_over_the_lowest_state_of_Cl_here_eV": {"r²SCAN": 0.0, "PBEsol": 0.0, "RPBE": 0.0}}, {"defect": "Cl in place of Cu, with one Cu vacancy", "searched": {"PET-MAD": {"starts": 240, "forms": 192, "paths": 697}, "r²SCAN": {"forms": 36, "paths": 25, "further_tops_looked_at": 26}}, "forms": [{"form": "A", "Cl": {"height_A": -0.81, "neighbours_A": {"Si": [2.15], "Cu": [2.35, 2.42, 2.61]}, "next_atom_beyond_those_A": 3.05, "Voronoi_volume_A3": 17.0, "from_the_nearest_Cu_site_A": 0.97, "Bader_charge_e": -0.78}, "emptiest_Cu_site_before_it_was_emptied": {"height_A": -1.07, "neighbours_A": {"Cu": [2.47, 2.51, 2.51, 2.54, 2.55, 2.56, 2.57, 2.57, 2.58], "Si": [2.6, 2.74]}, "next_atom_beyond_those_A": 3.11, "Voronoi_volume_A3": 12.4}, "nearest_atom_to_that_site_now_A": 1.58, "Cl_to_that_A": 1.58, "over_the_lowest_form_eV": {"r²SCAN": 0.0}}, {"form": "B", "Cl": {"height_A": -0.81, "neighbours_A": {"Si": [2.15], "Cu": [2.38, 2.4, 2.62]}, "next_atom_beyond_those_A": 3.04, "Voronoi_volume_A3": 16.9, "from_the_nearest_Cu_site_A": 0.9, "Bader_charge_e": -0.78}, "emptiest_Cu_site_before_it_was_emptied": {"height_A": -1.0, "neighbours_A": {"Cu": [2.47, 2.52, 2.52, 2.54, 2.56, 2.58, 2.6, 2.62, 2.62], "Si": [2.57, 2.69, 3.07], "C": [2.81]}, "next_atom_beyond_those_A": 3.63, "Voronoi_volume_A3": 12.4}, "nearest_atom_to_that_site_now_A": 1.64, "Cl_to_that_A": 1.64, "over_the_lowest_form_eV": {"r²SCAN": 0.02}}, {"form": "C", "Cl": {"height_A": -0.82, "neighbours_A": {"Si": [2.16], "Cu": [2.41, 2.46, 2.71]}, "next_atom_beyond_those_A": 2.91, "Voronoi_volume_A3": 16.3, "from_the_nearest_Cu_site_A": 0.47, "Bader_charge_e": -0.77}, "emptiest_Cu_site_before_it_was_emptied": {"height_A": -1.14, "neighbours_A": {"Si": [2.38], "Cu": [2.47, 2.5, 2.52, 2.52, 2.53, 2.54, 2.54, 2.57, 2.58]}, "next_atom_beyond_those_A": 3.06, "Voronoi_volume_A3": 12.3}, "nearest_atom_to_that_site_now_A": 2.1, "Cl_to_that_A": 2.32, "over_the_lowest_form_eV": {"r²SCAN": 0.35}}, {"form": "D", "Cl": {"height_A": -0.83, "neighbours_A": {"Si": [2.21], "Cu": [2.38, 2.42, 2.66, 2.69, 2.71]}, "next_atom_beyond_those_A": 2.92, "Voronoi_volume_A3": 14.6, "from_the_nearest_Cu_site_A": 0.64, "Bader_charge_e": -0.77}, "emptiest_Cu_site_before_it_was_emptied": {"height_A": -3.24, "neighbours_A": {"Cu": [2.49, 2.49, 2.51, 2.51, 2.52, 2.52, 2.52, 2.52, 2.54, 2.54, 2.55, 2.57]}, "next_atom_beyond_those_A": 3.52, "Voronoi_volume_A3": 11.4}, "nearest_atom_to_that_site_now_A": 2.26, "Cl_to_that_A": 3.11, "over_the_lowest_form_eV": {"r²SCAN": 1.03}}], "main_hops": [{"hop": 1, "between_forms": ["one that isn't listed", "one that isn't listed"], "atoms_that_move_A": [["Cl", 2.51], ["Cu", 1.17], ["Cu", 1.13], ["Cu", 1.1], ["Cu", 0.94], ["Cu", 0.93], ["Cu", 0.91], ["Cu", 0.87]], "Cl_at_the_top": {"height_A": -1.14, "neighbours_A": {"Cu": [2.34, 2.42, 2.48, 2.56, 2.86, 2.88, 2.95], "Si": [2.69]}, "next_atom_beyond_those_A": 2.99, "Voronoi_volume_A3": 15.5, "Bader_charge_e": -0.62}, "top_over_the_lowest_form_eV": {"r²SCAN": 1.85}}, {"hop": 2, "between_forms": ["C", "D"], "atoms_that_move_A": [["Cl", 2.55], ["Cu", 2.39]], "Cl_at_the_top": {"height_A": -0.8, "neighbours_A": {"Si": [2.18], "Cu": [2.44, 2.47, 2.47]}, "next_atom_beyond_those_A": 2.75, "Voronoi_volume_A3": 14.4, "Bader_charge_e": -0.79}, "top_over_its_two_ends_eV": {"r²SCAN": [1.52, 0.85]}, "top_over_the_lowest_form_eV": {"r²SCAN": 1.87}}], "lowest_route_along_[-101]": {"hops_in_a_repeat": 23, "repeat_A": {"[-101]": 8.85, "[1-21]": 2.19}, "highest_hop": 2, "migration_barrier_eV": {"r²SCAN": 1.87, "PBEsol": 1.74, "RPBE": 1.69}}, "lowest_route_along_[1-21]": {"hops_in_a_repeat": 23, "repeat_A": {"[-101]": 8.85, "[1-21]": 2.19}, "highest_hop": 2, "migration_barrier_eV": {"r²SCAN": 1.87, "PBEsol": 1.74, "RPBE": 1.69}}}, {"defect": "Cl as an interstitial, or on a site beside an interstitial Cu atom", "searched": {"PET-MAD": {"starts": 228, "forms": 75, "paths": 514}, "r²SCAN": {"forms": 9, "paths": 4, "further_tops_looked_at": 23}}, "forms": [{"form": "A", "Cl": {"height_A": -0.59, "neighbours_A": {"Si": [2.11], "Cu": [2.13, 2.13, 2.13]}, "next_atom_beyond_those_A": 2.74, "Voronoi_volume_A3": 12.3, "from_the_nearest_Cu_site_A": 1.51, "Bader_charge_e": -0.81}, "over_the_lowest_form_eV": {"r²SCAN": 0.0}}, {"form": "B", "Cl": {"height_A": -0.62, "neighbours_A": {"Cu": [2.11, 2.21, 2.25], "Si": [2.13]}, "next_atom_beyond_those_A": 2.59, "Voronoi_volume_A3": 12.6, "from_the_nearest_Cu_site_A": 1.21, "Bader_charge_e": -0.8}, "host_atoms_well_off_their_sites": 2, "over_the_lowest_form_eV": {"r²SCAN": 0.01}}, {"form": "C", "Cl": {"height_A": -0.62, "neighbours_A": {"Si": [2.12], "Cu": [2.14, 2.14, 2.24]}, "next_atom_beyond_those_A": 2.69, "Voronoi_volume_A3": 12.6, "from_the_nearest_Cu_site_A": 0.91, "Bader_charge_e": -0.8}, "Cu_atom_farthest_off_a_site": {"height_A": -1.55, "neighbours_A": {"Cl": [2.14], "Cu": [2.23, 2.27, 2.32, 2.35, 2.45, 2.64, 2.71]}, "next_atom_beyond_those_A": 2.94, "Voronoi_volume_A3": 11.3, "from_the_nearest_Cu_site_A": 1.28}, "Cl_to_that_A": 2.14, "host_atoms_well_off_their_sites": 1, "over_the_lowest_form_eV": {"r²SCAN": 0.02}}, {"form": "D", "Cl": {"height_A": -0.76, "neighbours_A": {"Cu": [2.21, 2.22, 2.24], "Si": [2.22]}, "next_atom_beyond_those_A": 2.74, "Voronoi_volume_A3": 13.1, "from_the_nearest_Cu_site_A": 0.94, "Bader_charge_e": -0.78}, "Cu_atom_farthest_off_a_site": {"height_A": -0.32, "neighbours_A": {"C": [2.14], "Cu": [2.18, 2.31, 2.51], "Cl": [2.21], "Si": [2.26, 2.3, 2.68]}, "next_atom_beyond_those_A": 3.0, "Voronoi_volume_A3": 11.3, "from_the_nearest_Cu_site_A": 1.31}, "Cl_to_that_A": 2.21, "host_atoms_well_off_their_sites": 2, "over_the_lowest_form_eV": {"r²SCAN": 0.67}}, {"form": "E", "Cl": {"height_A": -1.81, "neighbours_A": {"Cu": [2.15, 2.19, 2.19, 2.34, 2.34, 2.54, 2.63]}, "next_atom_beyond_those_A": 2.91, "Voronoi_volume_A3": 11.4, "from_the_nearest_Cu_site_A": 1.37, "Bader_charge_e": -0.65}, "host_atoms_well_off_their_sites": 1, "over_the_lowest_form_eV": {"r²SCAN": 1.12}}], "main_hops": [{"hop": 1, "between_forms": ["E", "one that isn't listed"], "atoms_that_move_A": [["Cl", 2.38], ["Cu", 1.27]], "Cl_at_the_top": {"height_A": -1.55, "neighbours_A": {"Cu": [2.15, 2.16, 2.17, 2.24]}, "next_atom_beyond_those_A": 2.67, "Voronoi_volume_A3": 12.0, "Bader_charge_e": -0.62}, "top_over_the_lowest_form_eV": {"r²SCAN": 1.26}}, {"hop": 2, "between_forms": ["D", "E"], "atoms_that_move_A": [["Cl", 1.5], ["Cu", 1.48], ["Cu", 1.08], ["Cu", 1.03]], "Cl_at_the_top": {"height_A": -1.6, "neighbours_A": {"Cu": [2.17, 2.17, 2.19, 2.27, 2.44, 2.51]}, "next_atom_beyond_those_A": 2.79, "Voronoi_volume_A3": 11.6, "Bader_charge_e": -0.64}, "top_over_its_two_ends_eV": {"r²SCAN": [0.65, 0.2]}, "top_over_the_lowest_form_eV": {"r²SCAN": 1.33}}], "lowest_route_along_[-101]": {"highest_hop": 2, "migration_barrier_eV": {"r²SCAN": 1.33, "PBEsol": 1.16, "RPBE": 1.1}}, "lowest_route_along_[1-21]": {"highest_hop": 2, "migration_barrier_eV": {"r²SCAN": 1.33, "PBEsol": 1.16, "RPBE": 1.1}}}], "result": {"in the perfect crystal": {"carried_in_r²SCAN_by": "Cl in place of Cu, with one Cu vacancy", "activation_energy_eV": {"r²SCAN": 1.44, "PBEsol": 1.6, "RPBE": 1.24}}, "along [-101]": {"carried_in_r²SCAN_by": "Cl in place of Cu, with one Cu vacancy", "activation_energy_eV": {"r²SCAN": 1.99, "PBEsol": 2.06, "RPBE": 1.8}}, "along [1-21]": {"carried_in_r²SCAN_by": "Cl in place of Cu, with one Cu vacancy", "activation_energy_eV": {"r²SCAN": 1.99, "PBEsol": 2.06, "RPBE": 1.8}}, "segregation_energy_eV_negative_if_bound": {"r²SCAN": -1.56, "PBEsol": -1.34, "RPBE": -1.47}, "easiest_top_over_the_lowest_state_in_the_perfect_crystal_eV": {"r²SCAN": 0.44, "PBEsol": 0.72, "RPBE": 0.33}, "easiest_direction_less_the_perfect_crystal_eV": {"r²SCAN": 0.55, "PBEsol": 0.46, "RPBE": 0.56}, "agreement": "The methods agree on the sign. In r²SCAN, PBEsol and RPBE the activation energy is higher along the interface. They span 0.10 eV, or 18% of the largest.", "with_the_segregation_energy_counted": {"about": "That difference plus the segregation energy is the change in the activation energy of the flux of Cl, while it's dilute and in equilibrium with the perfect crystal. A strongly bound one soon fills its sites, and then gains less.", "easiest_direction_less_the_perfect_crystal_eV": {"r²SCAN": -1.0, "PBEsol": -0.87, "RPBE": -0.91}, "agreement": "The methods agree on the sign. In r²SCAN, PBEsol and RPBE that flux has a lower activation energy along the interface. They span 0.13 eV, or 13% of the largest."}, "log10_rates": {"about": "The common logarithm of (kT/h) exp(−E/kT), per second, with that activation energy as E. The prefactor is assumed, and entropies and correlation are left out, so it may be off by a few powers of ten.", "at_100_C": {"easiest direction": {"r²SCAN": -14.0, "PBEsol": -14.9, "RPBE": -11.4, "spread": 3.5}, "perfect crystal": {"r²SCAN": -6.6, "PBEsol": -8.7, "RPBE": -3.9, "spread": 4.8}}, "at_400_C": {"easiest direction": {"r²SCAN": -1.8, "PBEsol": -2.3, "RPBE": -0.3, "spread": 2.0}, "perfect crystal": {"r²SCAN": 2.4, "PBEsol": 1.2, "RPBE": 3.9, "spread": 2.7}}}}, "structures": {"of": "Cl in place of Cu, with one Cu vacancy, at the interface, relaxed in r²SCAN", "cell_A": [[8.8487, 2.1895, 0.0], [-6.3205, 6.5684, 0.0], [0.0, 0.0, 24.6907]], "interface_at_z_A": 12.35, "symbols": "Si Si Si Si Si Si Si Si Si C C C C C C C C C Cu Cu Cu Cu Cu Cu Cu Cu Cu Cu Cu Cu Cu Si Si Si Si Si Si Si Si Si C C C C C C C C C Si Si Si Si Si Si Si Si Si C C C C C C C C C Si Si Si Si Si Si Si Si Si C C C C C C C C C Cu Cu Cu Cu Cu Cu Cu Cu Cu Cu Cu Cu Cu Cu Cu Cu Cu Cu Cu Cu Cu Cu Cu Cu Cu Cu Cu Cu Cu Cu Cu Cu Cu Cu Cu Cu Cu Cu Cu Cu Cu Cu Cu Cu Cu Cu Cu Cu Cu Cu Cu Cu Cu Cu Cu Cu Cu Cu Cu Cu Cu Cu Cu Cu Cu Cu Cu Cu Cu Cu Cu Cu Cu Cu Cu Cu Cl", "lowest_form_A": [[-2.1, 2.19, 21.06], [-6.31, 6.56, 21.04], [0.85, 2.91, 21.06], [-4.21, 4.38, 21.06], [-3.35, 7.3, 21.06], [3.8, 3.65, 21.06], [-1.25, 5.11, 21.08], [5.92, 1.46, 21.06], [1.69, 5.83, 21.06], [-0.83, 3.4, 21.69], [1.28, 1.2, 21.67], [2.11, 4.13, 21.62], [-2.94, 5.59, 21.69], [4.23, 1.94, 21.62], [5.06, 4.87, 21.62], [0.01, 6.33, 21.69], [7.19, 2.69, 21.67], [2.94, 7.06, 21.67], [5.03, 4.46, 23.58], [3.69, 6.58, 23.55], [-6.31, 6.56, 23.5], [-1.25, 2.24, 23.5], [-2.57, 4.43, 23.49], [-3.74, 6.54, 23.5], [1.32, 2.08, 23.55], [-0.01, 4.31, 23.49], [-1.18, 6.58, 23.49], [3.9, 2.17, 23.58], [2.48, 4.3, 23.58], [1.23, 6.54, 23.5], [6.4, 2.28, 23.55], [2.94, 0.74, 13.44], [-1.31, 5.13, 13.41], [-0.43, 8.01, 13.44], [0.83, 2.93, 13.69], [1.7, 5.86, 13.43], [-6.34, 6.56, 13.43], [3.8, 3.65, 13.45], [-4.2, 4.39, 13.46], [6.73, 4.37, 13.44], [4.21, 1.94, 14.11], [-0.0, 6.3, 14.09], [7.15, 2.67, 14.11], [2.12, 4.15, 14.12], [2.96, 7.06, 14.12], [1.25, 1.22, 14.11], [5.06, 4.87, 14.11], [-2.96, 5.61, 14.14], [-0.87, 3.42, 14.12], [-2.96, 5.6, 16.01], [-0.86, 3.41, 16.02], [-0.0, 6.32, 16.0], [1.26, 1.21, 16.02], [2.12, 4.14, 16.03], [2.95, 7.06, 16.0], [4.22, 1.95, 16.01], [5.06, 4.86, 16.01], [7.16, 2.67, 16.0], [-1.68, 6.81, 16.64], [0.42, 4.62, 16.64], [1.26, 7.54, 16.62], [2.53, 2.43, 16.64], [3.38, 5.36, 16.64], [-4.64, 6.08, 16.64], [5.48, 3.16, 16.64], [-2.54, 3.9, 16.65], [-0.43, 1.7, 16.63], [-2.53, 3.89, 18.54], [-0.42, 1.7, 18.52], [0.42, 4.62, 18.54], [-4.63, 6.08, 18.53], [2.53, 2.43, 18.53], [3.37, 5.35, 18.54], [-1.68, 6.81, 18.54], [5.48, 3.16, 18.53], [1.26, 7.54, 18.52], [-1.26, 5.11, 19.17], [0.84, 2.91, 19.15], [1.68, 5.84, 19.15], [-3.37, 7.29, 19.15], [3.8, 3.65, 19.15], [-4.22, 4.38, 19.16], [-0.41, 8.03, 19.16], [-2.1, 2.19, 19.15], [-6.32, 6.57, 19.14], [6.34, 3.66, 0.91], [5.07, 5.86, 0.9], [-5.03, 5.84, 0.9], [0.01, 1.44, 0.9], [-1.26, 3.64, 0.87], [-2.48, 5.85, 0.87], [2.57, 1.45, 0.9], [1.27, 3.61, 0.9], [0.04, 5.8, 0.87], [5.12, 1.45, 0.9], [3.82, 3.64, 0.91], [2.55, 5.81, 0.9], [1.3, 8.01, 0.9], [7.63, 2.9, 2.96], [-2.49, 2.91, 2.96], [-3.74, 5.11, 2.95], [1.31, 0.71, 2.96], [0.03, 2.9, 2.95], [-1.22, 5.09, 2.94], [-2.47, 7.28, 2.96], [2.57, 2.9, 2.96], [1.31, 5.08, 2.95], [0.06, 7.27, 2.95], [5.11, 2.9, 2.97], [3.84, 5.09, 2.96], [2.58, 7.28, 2.95], [-2.46, 4.36, 5.01], [-3.72, 6.55, 5.01], [1.33, 2.16, 5.01], [0.06, 4.35, 5.01], [-1.19, 6.54, 5.02], [3.86, 2.16, 5.02], [2.59, 4.34, 5.01], [1.33, 6.53, 5.0], [6.39, 2.16, 5.01], [5.12, 4.36, 5.01], [3.86, 6.54, 5.0], [-6.26, 6.54, 5.0], [-1.21, 2.16, 5.02], [-1.19, 3.62, 7.07], [-2.43, 5.82, 7.09], [2.62, 1.42, 7.08], [1.36, 3.6, 7.07], [0.08, 5.79, 7.08], [5.15, 1.43, 7.09], [3.89, 3.62, 7.07], [2.62, 5.8, 7.04], [1.34, 7.98, 7.05], [6.39, 3.62, 7.07], [5.14, 5.81, 7.07], [-4.96, 5.8, 7.04], [0.08, 1.4, 7.04], [0.07, 2.85, 9.04], [-1.14, 5.06, 9.17], [-2.41, 7.28, 9.17], [2.66, 2.87, 9.13], [1.38, 5.05, 9.1], [0.11, 7.22, 9.13], [5.16, 2.89, 9.17], [3.9, 5.07, 9.13], [2.64, 7.25, 9.09], [7.67, 2.86, 9.09], [-2.45, 2.9, 9.14], [-3.67, 5.09, 9.14], [1.37, 0.68, 9.09], [-1.13, 6.48, 11.28], [3.94, 2.14, 11.34], [2.77, 4.41, 11.25], [1.42, 6.46, 11.15], [6.45, 2.04, 11.21], [5.18, 4.34, 11.33], [3.98, 6.58, 11.18], [-6.21, 6.51, 11.11], [-1.31, 2.04, 11.15], [-2.37, 4.36, 11.27], [-3.68, 6.61, 11.19], [0.8, 3.03, 11.54]], "top_of_the_easiest_route_A": [[-2.1, 2.19, 21.06], [-6.31, 6.56, 21.04], [0.85, 2.91, 21.06], [-4.21, 4.38, 21.06], [-3.35, 7.3, 21.06], [3.8, 3.65, 21.06], [-1.25, 5.11, 21.08], [5.92, 1.46, 21.06], [1.69, 5.83, 21.06], [-0.83, 3.4, 21.69], [1.28, 1.2, 21.67], [2.11, 4.13, 21.62], [-2.94, 5.59, 21.69], [4.23, 1.94, 21.62], [5.06, 4.87, 21.62], [0.01, 6.33, 21.69], [7.19, 2.69, 21.67], [2.94, 7.06, 21.67], [5.03, 4.46, 23.58], [3.69, 6.58, 23.55], [-6.31, 6.56, 23.5], [-1.25, 2.24, 23.5], [-2.57, 4.43, 23.49], [-3.74, 6.54, 23.5], [1.32, 2.08, 23.55], [-0.01, 4.31, 23.49], [-1.18, 6.58, 23.49], [3.9, 2.17, 23.58], [2.48, 4.3, 23.58], [1.23, 6.54, 23.5], [6.4, 2.28, 23.55], [3.06, 0.68, 13.46], [-1.19, 5.06, 13.43], [-0.36, 7.96, 13.41], [0.89, 2.84, 13.72], [1.74, 5.8, 13.43], [-6.22, 6.45, 13.43], [3.86, 3.59, 13.44], [-4.12, 4.32, 13.45], [6.79, 4.31, 13.41], [4.3, 1.9, 14.13], [0.07, 6.27, 14.12], [7.26, 2.61, 14.05], [2.16, 4.08, 14.11], [3.03, 6.97, 14.13], [1.34, 1.13, 14.12], [5.12, 4.8, 14.11], [-2.87, 5.54, 14.12], [-0.8, 3.35, 14.12], [-2.89, 5.55, 16.01], [-0.81, 3.37, 16.03], [0.05, 6.28, 16.0], [1.32, 1.15, 16.03], [2.16, 4.1, 16.03], [3.01, 7.0, 16.02], [4.28, 1.91, 16.01], [5.11, 4.82, 16.01], [7.22, 2.63, 15.98], [-1.63, 6.77, 16.64], [0.46, 4.58, 16.64], [1.32, 7.5, 16.62], [2.58, 2.39, 16.63], [3.42, 5.31, 16.64], [-4.58, 6.03, 16.64], [5.54, 3.12, 16.62], [-2.49, 3.85, 16.65], [-0.37, 1.66, 16.62], [-2.5, 3.87, 18.54], [-0.39, 1.68, 18.52], [0.45, 4.6, 18.54], [-4.6, 6.05, 18.53], [2.56, 2.4, 18.53], [3.4, 5.32, 18.54], [-1.65, 6.79, 18.54], [5.52, 3.14, 18.53], [1.3, 7.52, 18.52], [-1.24, 5.09, 19.17], [0.87, 2.89, 19.15], [1.71, 5.82, 19.15], [-3.34, 7.27, 19.15], [3.83, 3.62, 19.14], [-4.19, 4.36, 19.16], [-0.38, 8.01, 19.15], [-2.07, 2.17, 19.15], [-6.29, 6.54, 19.14], [6.27, 3.72, 0.91], [5.0, 5.93, 0.89], [-5.09, 5.92, 0.9], [-0.06, 1.52, 0.9], [-1.33, 3.71, 0.87], [-2.55, 5.92, 0.87], [2.51, 1.53, 0.91], [1.21, 3.68, 0.9], [-0.03, 5.88, 0.87], [5.05, 1.52, 0.91], [3.75, 3.71, 0.91], [2.48, 5.89, 0.9], [1.24, 8.08, 0.9], [7.5, 3.04, 2.96], [-2.61, 3.05, 2.95], [-3.87, 5.25, 2.95], [1.18, 0.86, 2.97], [-0.09, 3.04, 2.95], [-1.35, 5.23, 2.94], [-2.61, 7.42, 2.97], [2.44, 3.04, 2.97], [1.18, 5.23, 2.94], [-0.07, 7.41, 2.95], [4.97, 3.04, 2.97], [3.71, 5.24, 2.96], [2.45, 7.43, 2.96], [-2.66, 4.57, 5.0], [-3.92, 6.76, 5.04], [1.13, 2.37, 5.03], [-0.13, 4.56, 5.0], [-1.39, 6.75, 5.01], [3.66, 2.37, 5.03], [2.4, 4.56, 5.0], [1.14, 6.74, 5.0], [6.19, 2.37, 5.01], [4.93, 4.57, 5.0], [3.67, 6.76, 5.01], [-6.44, 6.75, 5.03], [-1.39, 2.37, 5.02], [-1.44, 3.9, 7.04], [-2.7, 6.1, 7.09], [2.34, 1.7, 7.11], [1.1, 3.88, 7.06], [-0.17, 6.08, 7.07], [4.89, 1.71, 7.08], [3.63, 3.9, 7.06], [2.37, 6.07, 7.06], [1.09, 8.25, 7.05], [6.14, 3.91, 7.04], [4.88, 6.11, 7.08], [-5.23, 6.09, 7.1], [-0.15, 1.67, 7.1], [-0.23, 3.18, 9.04], [-1.5, 5.43, 9.13], [-2.72, 7.65, 9.14], [2.35, 3.24, 9.09], [1.05, 5.38, 9.12], [-0.2, 7.58, 9.14], [4.85, 3.25, 9.13], [3.62, 5.44, 9.15], [2.3, 7.52, 9.08], [7.3, 3.2, 9.05], [-2.75, 3.26, 9.1], [-4.03, 5.5, 9.18], [0.5, 0.7, 10.17], [-0.29, 4.87, 11.17], [-1.38, 7.03, 11.27], [3.67, 2.68, 11.2], [2.39, 4.97, 11.22], [1.12, 7.01, 11.25], [6.2, 2.55, 11.22], [4.84, 4.82, 11.38], [3.59, 7.22, 11.34], [-1.58, 2.48, 11.1], [-2.72, 4.72, 11.27], [-3.74, 6.96, 11.23], [-5.48, 9.3, 11.54]]}, "notes_on_the_results": {"doubts": ["For Cl in place of Cu, with one Cu vacancy, at the interface: in this narrow cell it can travel through its periodic image, by a closed row of displaced atoms or by leaving a part of itself behind, which is no lone defect's route. Such forms, and the hops whose proposed paths do so, were set aside. ", "For Cl in place of Cu, with one Cu vacancy, at the interface: at its highest point in either direction the two sides have sheared by 0.5 Å, which one defect couldn't do to a wide interface, so that barrier may depend on the cell's width."]}, "run_times": ["search for forms and paths on the learned potential PET-MAD, 38 runs (107 to 164 atoms): 2 to 2,373 s each on 8 vCPUs (AMD EPYC, AMD EPYC 9755, Intel Xeon).", "search for forms and paths on the learned potential PET-MAD, 4 runs (162 to 164 atoms): 52 to 9,792 s each on 16 vCPUs (AMD EPYC, AMD EPYC 9755, Intel Xeon 6975P-C).", "r²SCAN relaxations of forms, paths and saddles in the DFT code, 101 runs (107 to 164 atoms): 131 to 6,389 s each on 8 vCPUs (AMD EPYC, AMD EPYC 9755, Intel Xeon).", "r²SCAN single point, with a search for lower electronic states, in the DFT code, 18 runs (107 to 164 atoms): 32 to 52 s each on one H100.", "PBEsol stresses of the perfect crystal, for its lattice, in the DFT code (1 atoms): 4 s on 16 vCPUs (AMD EPYC).", "PBEsol single point, with a search for lower electronic states, in the DFT code, 8 runs (162 to 164 atoms): 24 to 42 s each on one H100.", "RPBE stresses of the perfect crystal, for its lattice, in the DFT code (1 atoms): 5 s on 16 vCPUs (AMD EPYC).", "RPBE single point, with a search for lower electronic states, in the DFT code, 8 runs (162 to 164 atoms): 25 to 34 s each on one H100.", "r²SCAN relaxations of forms, paths and saddles in the DFT code, 19 runs (162 atoms): 9 to 32 s each on one H100.", "force constants on the learned potential PET-MAD, from which DFT's optimiser starts, 16 runs (162 atoms): 57 to 91 s each on 8 vCPUs (AMD EPYC 9755).", "r²SCAN single point, with a search for lower electronic states, in the DFT code (163 atoms): 45 s on one H200.", "PBEsol single point, with a search for lower electronic states, in the DFT code (163 atoms): 28 s on one H200.", "RPBE single point, with a search for lower electronic states, in the DFT code (163 atoms): 33 s on one H200.", "PBEsol single point, with a search for lower electronic states, in the DFT code, 4 runs (107 to 108 atoms): 364 to 733 s each on 8 vCPUs (AMD EPYC, Intel Xeon).", "RPBE single point, with a search for lower electronic states, in the DFT code, 4 runs (107 to 108 atoms): 389 to 1,819 s each on 8 vCPUs (AMD EPYC, AMD EPYC 9755, Intel Xeon).", "r²SCAN single point, with a search for lower electronic states, in the DFT code (108 atoms): 371 s on 16 vCPUs (AMD EPYC)."]}